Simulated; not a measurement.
{"material": "Pm-3m PdCu₃(100) on Pcca BiGaO₃(001)", "family": "metals on semiconductors and insulators", "design": {"substrate": "BiGaO3", "film": "PdCu3", "fit": 1}, "method": "One abrupt interface between two stoichiometric slabs in vacuum, at 0 K, with the film strained to the substrate. Indices are on the axes of each space group's standard setting. Each crystal was relaxed beforehand in r²SCAN+rVV10 in VASP. The learned potential PET-MAD ranked its faces and endings, and with D3 chose the arrangement, and but for magnetic metals and some other magnets set the film's thinning and inner displacements and each slab's far face, which DFT holds as they are. r²SCAN+rVV10 in our DFT code (PAW, 480 eV, dipole correction) relaxed up to 6 Å on each side of the interface, and the same atoms of each slab alone, for up to three pairs of endings. The values are those of the pair with the highest work of separation less the cost of its two cuts, which is the potential's less what the bare slabs gain in DFT. Band edges are those of the unstrained bulk crystals in HSE06, plus any spin–orbit shift from r²SCAN in VASP, lined up by the atoms' potentials in each slab's middle, and followed to the interface along any field there.", "check_against_measurements": {"summary": "The barriers were compared with published measurements on 249 pairs, whatever face was measured and with a pair's two barriers related by its measured gap, and were 0.45 eV off for electrons and 0.53 for holes (root mean square), with the largest misses on wide gaps. Their differences between two substrates under one metal beat predicting none, though for electrons only narrowly without the gaps of over 5 eV, but those between two metals on one substrate didn't: they were 0.44 eV off against 0.38, though 70% of those measured at 0.2 eV or more had the right sign. The works were compared with those of 62 pairs, mostly from liquid drops on ceramics or glass and then raised by 28% (the median by which the solid metals' calculated surface energies exceed their liquids' measured surface tensions), and were 0.76 J/m² too high on average, most of all on nitrides, SiC and diamond, and their differences were worse than predicting none (1.04 against 0.54 J/m²). The dipole is unchecked. Where two metals' barriers were calculated to differ by 0.65 eV or more, the measured difference was typically a third of that, so a ranking of metals is the calculation's, and may not hold in real contacts. The 25 electron barriers that were calculated at 0.6 eV or less, with 1.5 eV or more for holes, were 0.5 eV too low on average. About a fifth of the library was added after this comparison: most of its magnets, ordered alloys and semimetals, every crystal of over 24 atoms, and those with Pr, Nd or a noble gas. Eleven electron barriers with those metals, seven of them Cr's, were then 0.77 eV off, or 0.43 without Cr on BN, which was 2.2 eV too low. Three more were stopped unfinished.", "properties": {"electron barrier": {"bar": "missed, with an error in a change of substrate of 0.63 eV, against a bar of 0.40 and 1.31 for predicting no change", "least_change_taken_as_resolved": "0.65 eV"}, "hole barrier": {"bar": "missed, with an error in a change of substrate of 0.80 eV, against a bar of 0.40 and 1.71 for predicting no change", "least_change_taken_as_resolved": "0.8 eV"}}, "failed": {"a barrier's change between two metals on one substrate": "an error of 0.44 eV, against a bar of 0.40 and 0.38 for predicting no change", "work of separation": "an error in a change of 1.04 J/m², against a bar of 0.45 and 0.54 for predicting no change"}}, "known_limit": "Against measurements of liquid metals on crystals with a gap, this method's works of separation did worse than predicting no change. They are those of ideal, clean faces, and can be many times the measured ones, above all on diamond, SiC and nitrides.", "warnings": ["Nothing tests how far the two crystals would react in time, or whether this interface could be grown. Other faces, endings or oxygen contents can give very different values."], "caution": "Some of these results are doubtful; see the notes after them.", "substrate": {"formula": "BiGaO3", "space_group": "Pcca", "lattice_lengths_A": [5.413, 5.143, 9.878], "face": "(001)", "cells_in_the_ending": 1, "outer_planes_before_relaxing": "O, BiGa at 1.2 Å, O₂ at 2.0 Å, O₂ at 3.0 Å (the cut goes through a plane of O₂, and leaves it partly filled, with O)", "on_the_relaxed_bare_face": "each element's outermost atom lies at a depth of 0.0 Å for O, 1.0 Å for Bi and 1.3 Å for Ga", "hse06_gap_eV": 2.94, "r2scan_rvv10_gap_without_spin_orbit_coupling_eV": 2.34, "spin_orbit_coupling_included": true, "bare_ionisation_energy_eV": 7.14, "bare_electron_affinity_eV": 4.2}, "film": {"formula": "PdCu3", "space_group": "Pm-3m", "lattice_lengths_A": [3.665, 3.665, 3.665], "face": "(100)", "cells_in_the_ending": 1, "outer_planes_before_relaxing": "PdCu, Cu₂ at 1.8 Å", "on_the_relaxed_bare_face": "each element's outermost atom lies at a depth of 0.0 Å for Pd and 0.2 Å for Cu", "note": "The lattice lengths are the unstrained crystal's, and the bare levels the strained film's.", "bare_work_function_eV": 4.97}, "fit": "2 cells of PdCu₃(100) on 1 of BiGaO₃(001), with [01-1] along [010], in 27.8 Å² and 72 atoms; the film is strained by +4.4% and −0.8% in the plane and −2.4% along its normal", "values": {"electron_barrier_eV": 0.42, "hole_barrier_eV": 2.52, "work_of_separation_J_per_m2": 1.16, "shortest_distance_across_A": 1.98, "interface_dipole_eV": 0.35}, "standard_errors": {"work_of_separation_J_per_m2": 0.02, "electron_barrier_eV": 0.1, "hole_barrier_eV": 0.1, "interface_dipole_eV": 0.06, "shortest_distance_across_A": 0.01}, "definitions": {"electron_barrier_eV": "The substrate's conduction edge less the Fermi level.", "hole_barrier_eV": "The Fermi level less the substrate's valence edge.", "work_of_separation_J_per_m2": "The energy to part the interface into two relaxed slabs, with the film still strained.", "shortest_distance_across_A": "The shortest distance between an atom of the substrate and one of the film.", "interface_dipole_eV": "How far joining raises the film's levels against the substrate's, from where a common vacuum level puts them.", "standard_errors": "Rough allowances for tied endings, a field in a slab, charge in r²SCAN's bands or a semimetal's gap on the k-mesh. They aren't statistical, and leave out the method's own error."}, "search": ["the learned potential PET-MAD, with D3's dispersion, relaxed 32 placings of 2 pairs of endings, and has a work of separation of 1.24 J/m² for this one", "BiGaO₃ ends, before relaxing and in one cell of its face, in O, BiGa at 1.2 Å, O₂ at 2.0 Å, O₂ at 3.0 Å (the cut goes through a plane of O₂, and leaves it partly filled, with O)", "PdCu₃ ends, before relaxing and in one cell of its face, in PdCu, Cu₂ at 1.8 Å"], "other_endings": ["in the same DFT with PdCu₃ ending in Cu₂, PdCu at 1.8 Å, which ranks 0.03 J/m² behind: electron barrier 0.23 eV, hole barrier 2.71 eV, dipole +0.22 eV and work of separation 1.13 J/m², with a bare work function of 4.65 eV for PdCu₃ and Cu–O nearest across (its joined cell's furthest atom, of Ga, moved 0.78 Å)", "another pair of endings ties with the first, in this ranking or in the potential's alone, so its values could have come first"], "bonding": "shortest distance across 1.98 Å (Cu–O, the film's atom first); contacts within 1.17 times their covalent radii and 0.7 Å of both atoms' shortest: Cu–O 3.6 per nm² at 1.98 Å, Pd–O 3.6 per nm² at 2.32 Å, Pd–Bi 3.6 per nm² at 2.76 Å, Pd–Ga 3.6 per nm² at 2.92 Å", "structure": {"cell_A": [[5.143, 0.0, 0.0], [0.0, 5.413, 0.0], [0.0, 0.0, 48.0]], "symbols": "O Ga Bi O O O O Bi Ga O O Ga Bi O O O O Bi Ga O O Ga Bi O O O O Bi Ga O O Ga Bi O O O O Bi Ga O Cu Cu Pd Cu Cu Cu Pd Cu Cu Cu Pd Cu Cu Cu Pd Cu Cu Cu Pd Cu Cu Cu Pd Cu Cu Cu Pd Cu Cu Cu Pd Cu", "substrate_atoms": 40, "positions_from_the_learned_potential_A": [[3.4, 3.03, 7.3], [2.71, 2.04, 8.64], [4.87, 4.15, 8.31], [0.92, 2.18, 8.96], [3.63, 0.54, 9.23], [3.62, 3.26, 9.93], [0.88, 4.85, 10.42], [5.06, 1.34, 10.73], [2.45, 4.16, 11.07], [1.88, 2.68, 12.09], [3.31, 5.4, 12.15], [2.57, 1.35, 13.2], [0.0, 4.06, 13.46], [1.19, 0.51, 14.09], [3.96, 2.19, 14.09], [3.96, 4.9, 15.09], [1.19, 3.22, 15.09], [0.0, 1.35, 15.71], [2.57, 4.06, 15.98], [3.29, 2.71, 17.06], [1.85, 0.0, 17.06], [2.57, 1.35, 18.14], [0.0, 4.06, 18.4], [1.19, 2.19, 19.02], [3.96, 0.51, 19.02], [3.96, 3.22, 20.03], [1.19, 4.9, 20.03], [0.0, 1.35, 20.65], [2.57, 4.06, 20.92], [1.82, 2.71, 21.99], [3.26, 5.37, 22.07], [2.67, 1.45, 23.05], [0.08, 4.11, 23.34], [1.52, 0.53, 24.21], [4.21, 2.2, 23.73], [4.2, 4.92, 25.12], [1.44, 3.27, 24.9], [0.12, 1.54, 25.73], [2.42, 4.72, 25.48], [1.8, 0.44, 26.79], [0.66, 0.16, 40.7], [3.23, 0.16, 40.7], [4.51, 1.52, 38.98], [4.52, 4.22, 38.97], [0.65, 0.16, 37.2], [3.23, 0.16, 37.2], [4.52, 1.52, 35.44], [4.52, 4.22, 35.44], [0.66, 0.16, 33.65], [3.23, 0.16, 33.65], [4.52, 1.52, 31.88], [4.52, 4.22, 31.89], [0.67, 0.15, 30.11], [3.23, 0.14, 30.12], [4.52, 1.56, 28.39], [4.52, 4.22, 28.45], [3.23, 2.87, 40.7], [0.66, 2.87, 40.7], [1.94, 4.22, 38.98], [1.94, 1.51, 38.97], [3.23, 2.87, 37.2], [0.66, 2.87, 37.2], [1.94, 4.22, 35.44], [1.94, 1.52, 35.44], [3.23, 2.87, 33.65], [0.66, 2.87, 33.65], [1.94, 4.23, 31.9], [1.94, 1.51, 31.9], [3.2, 2.88, 30.12], [0.69, 2.87, 30.13], [1.95, 4.16, 28.29], [1.97, 1.55, 28.41]], "relaxed_positions_A": [[3.4, 3.03, 7.3], [2.71, 2.04, 8.64], [4.87, 4.15, 8.31], [0.92, 2.18, 8.96], [3.63, 0.54, 9.23], [3.62, 3.26, 9.93], [0.88, 4.85, 10.42], [5.06, 1.34, 10.73], [2.45, 4.16, 11.07], [1.88, 2.68, 12.09], [3.31, 5.4, 12.15], [2.57, 1.35, 13.2], [0.0, 4.06, 13.46], [1.19, 0.51, 14.09], [3.96, 2.19, 14.09], [3.96, 4.9, 15.09], [1.19, 3.22, 15.09], [0.0, 1.35, 15.71], [2.57, 4.06, 15.98], [3.29, 2.71, 17.06], [1.85, 0.0, 17.06], [2.57, 1.35, 18.14], [0.0, 4.06, 18.4], [1.19, 2.19, 19.02], [3.96, 0.51, 19.02], [3.96, 3.22, 20.03], [1.19, 4.9, 20.03], [0.0, 1.35, 20.65], [2.57, 4.06, 20.92], [1.83, 2.71, 21.99], [3.27, 5.4, 22.02], [2.68, 1.45, 23.04], [0.08, 4.11, 23.36], [1.54, 0.53, 24.19], [4.23, 2.2, 23.7], [4.22, 4.91, 25.13], [1.46, 3.28, 24.89], [0.14, 1.55, 25.77], [2.43, 4.74, 25.48], [1.84, 0.49, 26.78], [0.62, 0.12, 40.74], [3.19, 0.11, 40.74], [4.47, 1.47, 39.03], [4.47, 4.17, 39.02], [0.61, 0.11, 37.24], [3.19, 0.12, 37.24], [4.47, 1.47, 35.48], [4.47, 4.18, 35.48], [0.62, 0.12, 33.7], [3.19, 0.12, 33.7], [4.47, 1.48, 31.91], [4.48, 4.18, 31.93], [0.63, 0.1, 30.14], [3.18, 0.1, 30.14], [4.48, 1.52, 28.41], [4.47, 4.19, 28.48], [3.19, 2.82, 40.74], [0.62, 2.82, 40.74], [1.9, 4.18, 39.03], [1.9, 1.47, 39.02], [3.18, 2.82, 37.24], [0.62, 2.82, 37.24], [1.9, 4.18, 35.48], [1.9, 1.47, 35.48], [3.19, 2.82, 33.7], [0.62, 2.82, 33.7], [1.9, 4.19, 31.95], [1.9, 1.47, 31.93], [3.16, 2.86, 30.15], [0.64, 2.85, 30.15], [1.9, 4.15, 28.29], [1.94, 1.53, 28.46]], "largest_force_eV_per_A": 0.076}, "notes_on_the_results": {"warnings": ["BiGaO₃'s bare levels, and so the dipole, are those of its partly filled plane, and may be far from a real surface's. So may the line-up, where the crystals hardly bond."]}, "run_times": ["structure search with the learned potential PET-MAD and D3 (72 atoms): 207 s on 16 vCPUs (AMD EPYC).", "r²SCAN+rVV10 potentials and edges of a bulk crystal in our DFT code (20 atoms): 7 s on 16 vCPUs (AMD EPYC).", "HSE06 band edges of a bulk crystal in our DFT code (20 atoms): 26 s on 60 vCPUs (AMD EPYC).", "r²SCAN+rVV10 relaxation of a slab in our DFT code, 5 runs (32 to 72 atoms): 32 to 466 s each on 16 vCPUs (AMD EPYC).", "r²SCAN+rVV10 single point of a slab in our DFT code, 5 runs (32 to 72 atoms): 26 to 189 s each on 16 vCPUs (AMD EPYC)."]}